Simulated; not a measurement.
{"material": "P6₃/mmc WSe₂(0001) on Fd-3m Mg₂GeO₄(111)", "family": "junctions of semiconductors and insulators", "design": {"substrate": "Mg2GeO4", "film": "WSe2", "fit": 1}, "method": "One abrupt interface between two stoichiometric slabs in vacuum, at 0 K, with the film strained to the substrate. Each crystal was relaxed beforehand in r²SCAN+rVV10 in VASP. The learned potential PET-MAD ranked its faces and endings, and with D3 chose the arrangement, and but for a ferromagnet set the film's thinning and inner displacements and each slab's far face, which DFT holds as they are. r²SCAN+rVV10 in our DFT code (PAW, 480 eV, dipole correction) relaxed up to 6 Å on each side of the interface, and the same atoms of each slab alone, for up to three pairs of endings. The values are those of the pair with the highest work of separation less what its two cuts cost in the potential. Band edges are those of the unstrained bulk crystals in HSE06, plus any spin–orbit shift from r²SCAN in VASP, lined up by the atoms' potentials in each slab's middle, and followed to the interface along any field there.", "check_against_measurements": {"summary": "The valence offsets were compared with published measurements on 103 pairs, whatever face was measured, and the conduction offsets on 40, many of them derived from measured gaps. They were 0.91 and 0.93 eV off (root mean square). Half of the valence offsets were within 0.38 eV, but 19 missed by over 1 eV, and the worst by 3.9 eV. Sorted afterwards, those with a face that is said to be made neutral by a partly filled plane, or with a warning of a field, did no better than predicting no change, and those with a gap of over 6 eV were about 1.2 eV off. The work and the dipole are unchecked. About a fifth of the library was added after this comparison: most of its magnets, ordered alloys and semimetals, every crystal of over 24 atoms, and those with Pr, Nd or a noble gas.", "properties": {"valence offset": {"bar": "missed, with a mean error in a change of 0.92 eV, against a bar of 0.35 and 1.76 for predicting no change", "least_change_taken_as_resolved": "0.95 eV"}, "conduction offset": {"bar": "missed, with a mean error in a change of 0.70 eV, against a bar of 0.35 and 1.42 for predicting no change", "least_change_taken_as_resolved": "0.95 eV"}}}, "known_limit": "Where a line on other endings gives only their values, their warnings weren't printed. Such an ending may have a field, charge in its bands, next to no gap or rearranged atoms, as about half of those in a test of junctions did. Our DFT code often warns that a k-mesh, which is shifted off Γ, lacks the crystal's symmetry. For 107 bulk crystals with that warning, the HSE06 gaps were within 0.1 eV of VASP's. Its effect on the slabs is untested.", "warnings": ["Nothing tests whether the two crystals would react, or whether this interface could be grown. Other faces, endings or oxygen contents can give very different values."], "caution": "Some of these results are doubtful; see the notes after them.", "substrate": {"formula": "Mg2GeO4", "space_group": "Fd-3m", "lattice_lengths_A": [8.221, 8.221, 8.221], "face": "(111)", "cells_in_the_ending": 2, "outer_planes_before_relaxing": "O₃, Mg₆ at 1.2 Å, O₈ at 2.4 Å, Ge₂ at 3.0 Å", "hse06_gap_eV": 5.25, "spin_orbit_coupling_included": true, "bare_ionisation_energy_eV": 9.97, "bare_electron_affinity_eV": 4.72}, "film": {"formula": "WSe2", "space_group": "P6_3/mmc", "lattice_lengths_A": [3.299, 3.299, 13.083], "face": "(0001)", "cells_in_the_ending": 1, "outer_planes_before_relaxing": "Se, W at 1.7 Å", "hse06_gap_eV": 1.42, "spin_orbit_coupling_included": true, "bare_ionisation_energy_eV": 5.2, "bare_electron_affinity_eV": 3.79}, "fit": "6 cells of WSe₂(0001) on 2 of Mg₂GeO₄(111), with [1-100] along [1-10], in 58.5 Å² and 184 atoms; the film is strained by +1.7% and +1.7% in the plane and −0.5% along its normal", "values": {"valence_offset_eV": 4.35, "conduction_offset_eV": 0.51, "work_of_separation_J_per_m2": 0.44, "shortest_distance_across_A": 2.96, "interface_dipole_eV": -0.43, "alignment": "staggered (type II), with the lower conduction edge in Mg₂GeO₄ and the higher valence edge in WSe₂"}, "standard_errors": {"work_of_separation_J_per_m2": 0.02, "valence_offset_eV": 1.97, "conduction_offset_eV": 1.97, "interface_dipole_eV": 0.38, "shortest_distance_across_A": 0.12}, "definitions": {"valence_offset_eV": "The film's valence edge less the substrate's.", "conduction_offset_eV": "The film's conduction edge less the substrate's.", "work_of_separation_J_per_m2": "The energy to part the interface into two relaxed slabs, with the film still strained.", "shortest_distance_across_A": "The shortest distance between an atom of the substrate and one of the film.", "interface_dipole_eV": "How far joining raises the film's levels against the substrate's, from where a common vacuum level puts them.", "standard_errors": "Rough allowances for tied endings, a field in a slab or charge in r²SCAN's bands. They aren't statistical, and leave out the method's own error."}, "search": ["the learned potential PET-MAD, with D3's dispersion, relaxed 48 placings of 3 pairs of endings, and has a work of separation of 0.42 J/m² for this one", "Mg₂GeO₄(111) is made neutral by a partly filled outer plane, and ends, before relaxing and in 2 cells of its face, in O₃, Mg₆ at 1.2 Å, O₈ at 2.4 Å, Ge₂ at 3.0 Å", "WSe₂ ends, before relaxing and in one cell of its face, in Se, W at 1.7 Å"], "other_endings": ["in the same DFT with Mg₂GeO₄ ending in Mg₃, O₈ at 1.2 Å, Ge₂ at 1.8 Å, Mg₂ at 2.4 Å, which ranks 0.00 J/m² behind: valence offset +0.40 eV, conduction offset −3.44 eV, dipole +0.34 eV and work of separation 0.49 J/m²", "in the same DFT with Mg₂GeO₄ ending in O₅, Ge₂ at 0.6 Å, Mg₂ at 1.2 Å, Ge₂ at 1.8 Å, which ranks 0.17 J/m² behind: valence offset +4.47 eV, conduction offset +0.64 eV, dipole −0.21 eV and work of separation 0.25 J/m²", "another pair of endings ties with the first, in this ranking or in the potential's alone, so its values could have come first"], "bonding": "shortest distance across 2.96 Å (Se–O, the film's atom first); contacts within 1.17 times their covalent radii and 0.7 Å of both atoms' shortest: none", "structure": {"cell_A": [[-2.906, 5.034, 0.0], [-8.72, -5.034, 0.0], [0.0, 0.0, 57.6]], "symbols": "O O O O O Ge Ge Mg Mg Ge Ge O O O O O O O O Mg Mg Mg Mg Mg Mg O O O O O O O O Ge Ge Mg Mg Ge Ge O O O O O O O O Mg Mg Mg Mg Mg Mg O O O O O O O O Ge Ge Mg Mg Ge Ge O O O O O O O O Mg Mg Mg Mg Mg Mg O O O O O O O O Ge Ge Mg Mg Ge Ge O O O O O O O O Mg Mg Mg Mg Mg Mg O O O Se W Se Se W Se Se W Se Se W Se Se W Se Se W Se Se W Se Se W Se Se W Se Se W Se Se W Se Se W Se Se W Se Se W Se Se W Se Se W Se Se W Se Se W Se Se W Se Se W Se Se W Se Se W Se Se W Se Se W Se", "substrate_atoms": 112, "positions_from_the_learned_potential_A": [[-7.09, -2.02, 6.67], [-6.61, 2.14, 6.7], [-4.38, 4.05, 6.92], [-1.33, 2.26, 6.76], [-4.34, -0.14, 7.05], [-3.13, -1.46, 7.4], [-8.52, -2.51, 7.46], [-5.55, -3.05, 7.33], [-2.97, 1.71, 7.69], [-0.52, -0.25, 8.26], [-5.67, -0.01, 8.39], [-7.28, 0.72, 8.84], [-7.83, -4.21, 8.09], [-5.74, -1.73, 8.99], [-1.68, 0.81, 9.06], [-4.45, 0.97, 9.21], [-2.95, 3.29, 9.05], [-2.95, -1.61, 9.18], [-8.69, -1.78, 9.12], [-4.38, 2.57, 10.28], [-7.25, 2.45, 10.19], [-3.02, 0.05, 10.3], [-7.2, -2.47, 10.26], [-1.48, 2.49, 10.2], [-8.62, -0.08, 10.15], [-8.72, 1.62, 11.37], [-2.92, 1.71, 11.45], [-4.39, -0.88, 11.45], [-1.47, -0.8, 11.45], [-5.85, 1.68, 11.45], [-10.17, -0.81, 11.36], [-7.25, -0.85, 11.42], [-8.69, -3.37, 11.39], [-2.91, 5.03, 12.01], [-5.81, 0.0, 12.01], [-5.81, 3.36, 12.6], [-8.72, -1.68, 12.6], [-8.72, 1.68, 13.2], [-2.91, 1.68, 13.2], [-4.36, 2.52, 13.79], [-7.26, 2.52, 13.79], [-2.91, -0.0, 13.79], [-7.27, -2.52, 13.79], [-10.17, -2.52, 13.79], [-8.72, -0.0, 13.79], [-2.91, 5.03, 13.79], [-5.81, 0.0, 13.79], [-10.17, -0.84, 14.98], [-4.36, 4.2, 14.98], [-8.72, -3.36, 14.98], [-4.36, -0.84, 14.98], [-7.27, -0.84, 14.98], [-5.81, 1.68, 14.98], [-5.81, 3.36, 16.16], [-8.72, -1.68, 16.16], [-1.45, 0.84, 16.16], [-10.18, 0.84, 16.16], [-2.91, 3.36, 16.16], [-7.26, 0.84, 16.16], [-4.36, 0.84, 16.16], [-5.81, -1.67, 16.16], [-8.72, 1.68, 16.76], [-2.91, 1.68, 16.76], [-2.91, 5.03, 17.35], [-5.81, 0.0, 17.35], [-5.81, 3.36, 17.94], [-8.72, -1.68, 17.94], [-10.18, -0.84, 18.54], [-4.36, 4.2, 18.54], [-8.72, -3.36, 18.54], [-4.36, -0.84, 18.54], [-7.26, -0.84, 18.54], [-5.81, 1.67, 18.54], [-8.72, 1.68, 18.54], [-2.91, 1.68, 18.54], [-7.27, 0.84, 19.72], [-10.17, 0.84, 19.72], [-5.81, -1.68, 19.72], [-1.45, 0.84, 19.72], [-4.36, 0.84, 19.72], [-2.91, 3.36, 19.72], [-2.91, 5.03, 20.89], [-5.81, 0.0, 20.92], [-7.27, -2.51, 20.99], [-7.28, 2.51, 20.88], [-8.72, -0.0, 20.99], [-4.34, 2.51, 20.89], [-10.17, -2.51, 21.0], [-2.91, 0.02, 20.89], [-5.81, 3.36, 21.44], [-8.72, -1.68, 21.57], [-5.75, -3.32, 22.13], [-2.97, 1.64, 22.16], [-0.03, -0.02, 22.66], [-5.78, 0.02, 22.69], [-7.22, 0.82, 23.34], [-7.32, -4.21, 23.31], [-5.8, -1.63, 23.34], [-1.43, 0.8, 23.32], [-4.39, 0.82, 23.39], [-2.92, 3.39, 23.33], [-5.82, 3.35, 23.16], [-8.72, -1.68, 23.49], [-4.4, 2.54, 24.61], [-7.21, 2.54, 24.59], [-2.93, -0.04, 24.61], [-7.17, -2.55, 24.42], [-1.56, 2.44, 24.41], [-8.73, 0.1, 24.41], [-8.74, 1.66, 25.45], [-2.88, 1.7, 25.48], [-2.91, -1.68, 25.61], [-4.84, 1.71, 50.93], [-3.88, 3.38, 49.29], [-4.84, 1.71, 47.64], [-3.88, 3.39, 44.31], [-4.85, 1.71, 42.67], [-3.88, 3.39, 41.02], [-4.86, 1.7, 37.8], [-3.89, 3.38, 36.16], [-4.86, 1.7, 34.51], [-3.87, 3.37, 31.18], [-4.84, 1.69, 29.55], [-3.87, 3.36, 27.91], [-7.75, 0.03, 50.93], [-6.78, 1.71, 49.29], [-7.75, 0.03, 47.64], [-6.79, 1.71, 44.31], [-7.76, 0.03, 42.67], [-6.79, 1.71, 41.02], [-7.77, 0.02, 37.8], [-6.8, 1.7, 36.16], [-7.77, 0.02, 34.51], [-6.79, 1.69, 31.18], [-7.76, 0.01, 29.54], [-6.77, 1.68, 27.91], [-4.84, -1.65, 50.93], [-3.88, 0.03, 49.29], [-4.84, -1.65, 47.64], [-3.88, 0.03, 44.31], [-4.85, -1.65, 42.67], [-3.88, 0.03, 41.02], [-4.86, -1.65, 37.8], [-3.89, 0.02, 36.16], [-4.86, -1.66, 34.51], [-3.87, 0.0, 31.18], [-4.85, -1.68, 29.53], [-3.88, 0.01, 27.91], [-10.66, -1.65, 50.93], [-9.69, 0.03, 49.29], [-10.66, -1.65, 47.64], [-9.7, 0.03, 44.31], [-10.66, -1.65, 42.67], [-9.7, 0.03, 41.02], [-1.95, 3.38, 37.8], [-9.7, 0.02, 36.16], [-1.95, 3.38, 34.51], [-9.7, 0.01, 31.18], [-10.65, -1.67, 29.54], [-9.69, -0.01, 27.89], [-7.75, -3.33, 50.93], [-6.78, -1.65, 49.29], [-7.75, -3.33, 47.64], [-6.79, -1.65, 44.31], [-7.76, -3.32, 42.67], [-6.79, -1.64, 41.02], [-7.77, -3.33, 37.8], [-6.8, -1.65, 36.16], [-7.77, -3.33, 34.51], [-6.78, -1.67, 31.17], [-7.75, -3.35, 29.53], [-6.79, -1.65, 27.89], [-1.94, 0.03, 50.93], [-9.69, -3.33, 49.29], [-1.94, 0.03, 47.64], [-9.7, -3.32, 44.31], [-1.94, 0.03, 42.67], [-9.7, -3.32, 41.02], [-1.95, 0.02, 37.8], [-0.98, 1.7, 36.16], [-1.95, 0.02, 34.51], [-9.68, -3.35, 31.17], [-1.94, 0.01, 29.53], [-9.68, -3.35, 27.89]], "relaxed_positions_A": [[-7.09, -2.02, 6.67], [-6.61, 2.14, 6.7], [-4.38, 4.05, 6.92], [-1.33, 2.26, 6.76], [-4.34, -0.14, 7.05], [-3.13, -1.46, 7.4], [-8.52, -2.51, 7.46], [-5.55, -3.05, 7.33], [-2.97, 1.71, 7.69], [-0.52, -0.25, 8.26], [-5.67, -0.01, 8.39], [-7.28, 0.72, 8.84], [-7.83, -4.21, 8.09], [-5.74, -1.73, 8.99], [-1.68, 0.81, 9.06], [-4.45, 0.97, 9.21], [-2.95, 3.29, 9.05], [-2.95, -1.61, 9.18], [-8.69, -1.78, 9.12], [-4.38, 2.57, 10.28], [-7.25, 2.45, 10.19], [-3.02, 0.05, 10.3], [-7.2, -2.47, 10.26], [-1.48, 2.49, 10.2], [-8.62, -0.08, 10.15], [-8.72, 1.62, 11.37], [-2.92, 1.71, 11.45], [-4.39, -0.88, 11.45], [-1.47, -0.8, 11.45], [-5.85, 1.68, 11.45], [-10.17, -0.81, 11.36], [-7.25, -0.85, 11.42], [-8.69, -3.37, 11.39], [-2.91, 5.03, 12.01], [-5.81, 0.0, 12.01], [-5.81, 3.36, 12.6], [-8.72, -1.68, 12.6], [-8.72, 1.68, 13.2], [-2.91, 1.68, 13.2], [-4.36, 2.52, 13.79], [-7.26, 2.52, 13.79], [-2.91, -0.0, 13.79], [-7.27, -2.52, 13.79], [-10.17, -2.52, 13.79], [-8.72, -0.0, 13.79], [-2.91, 5.03, 13.79], [-5.81, 0.0, 13.79], [-10.17, -0.84, 14.98], [-4.36, 4.2, 14.98], [-8.72, -3.36, 14.98], [-4.36, -0.84, 14.98], [-7.27, -0.84, 14.98], [-5.81, 1.68, 14.98], [-5.81, 3.36, 16.16], [-8.72, -1.68, 16.16], [-1.45, 0.84, 16.16], [-10.18, 0.84, 16.16], [-2.91, 3.36, 16.16], [-7.26, 0.84, 16.16], [-4.36, 0.84, 16.16], [-5.81, -1.67, 16.16], [-8.72, 1.68, 16.76], [-2.91, 1.68, 16.76], [-2.91, 5.03, 17.35], [-5.81, 0.0, 17.35], [-5.81, 3.36, 17.94], [-8.72, -1.68, 17.94], [-10.18, -0.84, 18.54], [-4.36, 4.2, 18.54], [-8.72, -3.36, 18.54], [-4.36, -0.84, 18.54], [-7.26, -0.84, 18.54], [-5.81, 1.67, 18.54], [-8.72, 1.68, 18.54], [-2.91, 1.68, 18.54], [-7.27, 0.84, 19.72], [-10.17, 0.84, 19.72], [-5.81, -1.68, 19.72], [-1.45, 0.84, 19.72], [-4.36, 0.84, 19.72], [-2.91, 3.36, 19.72], [-2.91, 5.04, 20.88], [-5.81, 0.0, 20.91], [-7.27, -2.51, 20.99], [-7.28, 2.51, 20.87], [-8.72, -0.01, 20.99], [-4.34, 2.51, 20.88], [-10.16, -2.51, 20.99], [-2.91, 0.02, 20.88], [-5.81, 3.36, 21.44], [-8.72, -1.68, 21.58], [-5.75, -3.32, 22.14], [-2.97, 1.64, 22.16], [-0.03, -0.01, 22.66], [-5.79, 0.02, 22.69], [-7.22, 0.81, 23.34], [-7.32, -4.21, 23.3], [-5.8, -1.63, 23.33], [-1.43, 0.81, 23.32], [-4.4, 0.82, 23.37], [-2.91, 3.4, 23.32], [-5.82, 3.35, 23.16], [-8.72, -1.68, 23.48], [-4.4, 2.54, 24.61], [-7.21, 2.54, 24.6], [-2.93, -0.03, 24.62], [-7.17, -2.55, 24.44], [-1.56, 2.45, 24.42], [-8.72, 0.1, 24.43], [-8.73, 1.67, 25.45], [-2.89, 1.7, 25.47], [-2.91, -1.68, 25.61], [-4.83, 1.69, 50.8], [-3.86, 3.37, 49.16], [-4.83, 1.69, 47.52], [-3.87, 3.37, 44.19], [-4.84, 1.69, 42.54], [-3.87, 3.37, 40.89], [-4.85, 1.68, 37.68], [-3.88, 3.36, 36.03], [-4.85, 1.68, 34.38], [-3.88, 3.37, 31.14], [-4.84, 1.69, 29.5], [-3.88, 3.36, 27.86], [-7.74, 0.01, 50.8], [-6.77, 1.69, 49.16], [-7.74, 0.01, 47.52], [-6.77, 1.69, 44.19], [-7.74, 0.02, 42.54], [-6.78, 1.69, 40.89], [-7.75, 0.01, 37.68], [-6.78, 1.68, 36.03], [-7.75, 0.01, 34.38], [-6.79, 1.69, 31.14], [-7.76, 0.01, 29.49], [-6.77, 1.68, 27.86], [-4.83, -1.67, 50.8], [-3.86, 0.01, 49.16], [-4.83, -1.67, 47.52], [-3.87, 0.01, 44.19], [-4.84, -1.66, 42.54], [-3.87, 0.02, 40.89], [-4.85, -1.67, 37.68], [-3.88, 0.01, 36.03], [-4.85, -1.67, 34.38], [-3.88, -0.0, 31.13], [-4.85, -1.68, 29.47], [-3.89, 0.01, 27.85], [-10.64, -1.67, 50.8], [-9.68, 0.01, 49.16], [-10.64, -1.67, 47.52], [-9.68, 0.01, 44.19], [-10.65, -1.66, 42.54], [-9.68, 0.02, 40.89], [-1.94, 3.36, 37.68], [-9.69, 0.01, 36.03], [-1.94, 3.36, 34.38], [-9.7, 0.01, 31.13], [-10.66, -1.68, 29.49], [-9.69, -0.03, 27.84], [-7.74, -3.34, 50.8], [-6.77, -1.67, 49.16], [-7.74, -3.35, 47.52], [-6.77, -1.66, 44.19], [-7.74, -3.34, 42.54], [-6.78, -1.66, 40.89], [-7.75, -3.35, 37.68], [-6.78, -1.67, 36.03], [-7.75, -3.35, 34.38], [-6.79, -1.68, 31.12], [-7.75, -3.35, 29.47], [-6.8, -1.65, 27.83], [-1.92, 0.01, 50.8], [-9.68, -3.34, 49.16], [-1.92, 0.01, 47.52], [-9.68, -3.34, 44.19], [-1.93, 0.02, 42.54], [-9.68, -3.34, 40.89], [-1.94, 0.01, 37.68], [-0.97, 1.68, 36.03], [-1.94, 0.01, 34.38], [-9.68, -3.36, 31.12], [-1.94, 0.01, 29.48], [-9.68, -3.35, 27.83]], "largest_force_eV_per_A": 0.063}, "notes_on_the_results": {"warnings": ["Alone, the slab of Mg₂GeO₄ has states deep in its gap, as a face that isn't fully reconstructed does. Its bare levels, the dipole and the work may therefore be far from a real surface's.", "The interface has rearranged, moving an atom of O in Mg₂GeO₄ by 1.7 Å. The work includes that, and another search could end elsewhere."]}, "run_times": ["structure search with the learned potential PET-MAD and D3 (184 atoms): 635 s on 16 vCPUs (AMD EPYC).", "r²SCAN+rVV10 potentials and edges of a bulk crystal in our DFT code, 2 runs (6 to 14 atoms): 4 to 6 s each on 16 vCPUs (AMD EPYC).", "HSE06 band edges of a bulk crystal in our DFT code, 2 runs (6 to 14 atoms): 12 to 15 s each on 16 vCPUs (AMD EPYC).", "r²SCAN+rVV10 relaxation of a slab in our DFT code, 7 runs (72 to 184 atoms): 75 to 1,763 s each on 16 vCPUs (AMD EPYC, Intel Xeon).", "r²SCAN+rVV10 single point of a slab in our DFT code, 7 runs (72 to 184 atoms): 43 to 265 s each on 16 vCPUs (AMD EPYC, Intel Xeon)."]}